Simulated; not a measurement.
{"series": "Adsorption of H2S on hydroxylated HfO₂", "what_changes": "its form and face", "about": "These values are gathered from the members' own records, and the series may have further members that aren't given here. A pair of members is compared in the methods that have both. The methods disagree on it if two put it in opposite orders, each by more than any stated margin, and it's otherwise too close to tell if one is within that margin. Signs are counted likewise. A percentage is null where the mean size is within the margin. Agreement between methods doesn't show that they're right.", "quantities": [{"quantity": "adsorption energy, in eV", "methods_and_checks": ["Plane-wave PAW DFT, with one adsorbate in a periodic slab's cell. A learned potential proposed the poses, r²SCAN+rVV10 relaxed the best, and the other functionals took its lowest structure, which they relaxed again on metals and left as it was elsewhere, so another form may be lower in them. Each value is for the lowest structure found in which the adsorbate stays whole, counted from the clean slab and the free adsorbate, and is negative for binding. A member that reacted in every start, or in effect in its lowest structure, is missing. Reactions weren't searched for and no barrier was calculated, so a member with no remark on a lower product may be only metastable too. Members can also differ in their cell, as each one's coverage shows, and unlike surfaces in their slab's thickness and in how fully they're ended."], "members": [{"member": "hydroxylated monoclinic HfO₂(-111), with 2.3 terminal OH and 2.3 bridging OH per nm²", "note": "0.8 per nm²; S bonded to the surface's Hf at 2.82 Å, hydrogen-bonded; its class is unchecked against measurements", "r²SCAN+rVV10": -0.95, "rev-vdW-DF2": -0.83, "RPBE-D3": -0.8, "HSE06-D3": -0.99, "ωB97M-V": -0.89}, {"member": "hydroxylated monoclinic HfO₂(001), with 7.6 bridging OH per nm²", "note": "0.9 per nm²; S bonded to the surface's Hf at 2.87 Å, hydrogen-bonded; its class is unchecked against measurements", "r²SCAN+rVV10": -0.67, "rev-vdW-DF2": -0.55, "RPBE-D3": -0.5, "HSE06-D3": -0.69, "ωB97M-V": -0.62}, {"member": "amorphous HfO₂ with 6.7 OH per nm²", "note": "0.8 per nm²; S bonded to the surface's Hf at 3.04 Å, reaching below the outermost atoms; its class is unchecked against measurements", "r²SCAN+rVV10": -0.63, "rev-vdW-DF2": -0.55, "RPBE-D3": -0.56, "HSE06-D3": -0.7, "ωB97M-V": -0.65}], "agreement": {"margin": 0.05, "all methods": {"on_each_member's_sign": {"agree": 3, "disagree": 0}, "on_each_pair's_order": {"agree": 2, "disagree": 0, "too_close_to_tell": 1}}, "rev-vdW-DF2 against r²SCAN+rVV10": {"on_each_member's_sign": {"agree": 3, "disagree": 0}, "on_each_pair's_order": {"agree": 2, "disagree": 0, "too_close_to_tell": 1}, "mean_difference": 0.107, "mean_absolute_difference_as_percent_of_the_mean_size": 14.2, "mean_absolute_difference_in_changes_between_members_as_percent_of_their_mean_size": 12.5}, "RPBE-D3 against r²SCAN+rVV10": {"on_each_member's_sign": {"agree": 3, "disagree": 0}, "on_each_pair's_order": {"agree": 2, "disagree": 0, "too_close_to_tell": 1}, "mean_difference": 0.13, "mean_absolute_difference_as_percent_of_the_mean_size": 17.3, "mean_absolute_difference_in_changes_between_members_as_percent_of_their_mean_size": 31.3}, "HSE06-D3 against r²SCAN+rVV10": {"on_each_member's_sign": {"agree": 3, "disagree": 0}, "on_each_pair's_order": {"agree": 2, "disagree": 0, "too_close_to_tell": 1}, "mean_difference": -0.0433, "mean_absolute_difference_as_percent_of_the_mean_size": 5.8, "mean_absolute_difference_in_changes_between_members_as_percent_of_their_mean_size": 15.6}, "ωB97M-V against r²SCAN+rVV10": {"on_each_member's_sign": {"agree": 3, "disagree": 0}, "on_each_pair's_order": {"agree": 2, "disagree": 0, "too_close_to_tell": 1}, "mean_difference": 0.03, "mean_absolute_difference_as_percent_of_the_mean_size": 5.8, "mean_absolute_difference_in_changes_between_members_as_percent_of_their_mean_size": 25.0}}}]}